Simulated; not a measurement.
{"material": "Pnna BiNbO₄(010) on Cmc2₁ Ge₂ON₂(110)", "family": "junctions of semiconductors and insulators", "design": {"substrate": "Ge2ON2", "film": "BiNbO4", "fit": 1}, "method": "One abrupt interface between two stoichiometric slabs in vacuum, at 0 K, with the film strained to the substrate. Indices are on the axes of each space group's standard setting. Each crystal was relaxed beforehand in r²SCAN+rVV10 in VASP. The learned potential PET-MAD ranked its faces and endings, and with D3 chose the arrangement, and but for magnetic metals and some other magnets set the film's thinning and inner displacements and each slab's far face, which DFT holds as they are. r²SCAN+rVV10 in our DFT code (PAW, 480 eV, dipole correction) relaxed up to 6 Å on each side of the interface, and the same atoms of each slab alone, for up to three pairs of endings. The values are those of the pair with the highest work of separation less the cost of its two cuts, which is the potential's less what the bare slabs gain in DFT. Band edges are those of the unstrained bulk crystals in HSE06, plus any spin–orbit shift, lined up by the atoms' potentials in each slab's middle, and followed to the interface along any field there. The spin–orbit shifts of BiNbO₄ are HSE06's own, on that build. They're how far the whole zone's edges move, against the mean potential, when the coupling is turned on. The spin–orbit shifts of Ge₂ON₂ are from r²SCAN in VASP.", "check_against_measurements": {"summary": "The valence offsets were compared with published measurements on 103 pairs, whatever face was measured, and the conduction offsets on 40, many of them derived from measured gaps. They were 0.91 and 0.93 eV off (root mean square). Half of the valence offsets were within 0.38 eV, but 19 missed by over 1 eV, and the worst by 3.9 eV. Sorted afterwards, those with a face that is said to be made neutral by a partly filled plane, or with a warning of a field, did no better than predicting no change, and those with a gap of over 6 eV were about 1.2 eV off. The work and the dipole are unchecked. About a fifth of the library was added after this comparison: most of its magnets, ordered alloys and semimetals, every crystal of over 24 atoms, and those with Pr, Nd or a noble gas.", "properties": {"valence offset": {"bar": "missed, with a mean error in a change of 0.92 eV, against a bar of 0.35 and 1.76 for predicting no change", "least_change_taken_as_resolved": "0.95 eV"}, "conduction offset": {"bar": "missed, with a mean error in a change of 0.70 eV, against a bar of 0.35 and 1.42 for predicting no change", "least_change_taken_as_resolved": "0.95 eV"}}}, "warnings": ["Nothing tests how far the two crystals would react in time, or whether this interface could be grown. Other faces, endings or oxygen contents can give very different values."], "caution": "Some of these results are doubtful; see the notes after them.", "substrate": {"formula": "Ge2ON2", "space_group": "Cmc2_1", "lattice_lengths_A": [9.301, 5.747, 5.109], "face": "(110)", "cells_in_the_ending": 1, "outer_planes_before_relaxing": "GeN, O at 0.4 Å, GeN at 1.4 Å, GeN at 1.9 Å", "on_the_relaxed_bare_face": "each element's outermost atom lies at a depth of 0.0 Å for N, 0.4 Å for Ge and 0.4 Å for O", "hse06_gap_eV": 4.45, "r2scan_rvv10_gap_without_spin_orbit_coupling_eV": 3.38, "spin_orbit_coupling_included": true, "bare_ionisation_energy_eV": 7.92, "bare_electron_affinity_eV": 3.47}, "film": {"formula": "BiNbO4", "space_group": "Pnna", "lattice_lengths_A": [5.681, 11.672, 4.98], "face": "(010)", "cells_in_the_ending": 1, "outer_planes_before_relaxing": "Bi, O₂ at 1.2 Å, O₂ at 2.2 Å, Nb₂ at 2.9 Å (the cut goes through a plane of Bi₂, and leaves it partly filled, with Bi)", "on_the_relaxed_bare_face": "each element's outermost atom lies at a depth of 0.0 Å for Bi, 0.5 Å for O and 2.4 Å for Nb", "note": "The lattice lengths are the unstrained crystal's, and the bare levels the strained film's.", "hse06_gap_eV": 4.03, "r2scan_rvv10_gap_without_spin_orbit_coupling_eV": 3.42, "spin_orbit_coupling_included": true, "bare_ionisation_energy_eV": 5.7, "bare_electron_affinity_eV": 1.68}, "fit": "1 cell of BiNbO₄(010) on 1 of Ge₂ON₂(110), with [001] along [001], in 27.9 Å² and 88 atoms; the film is strained by +2.6% and −3.8% in the plane and −0.4% along its normal", "values": {"valence_offset_eV": 0.11, "conduction_offset_eV": -0.31, "work_of_separation_J_per_m2": 1.93, "shortest_distance_across_A": 1.78, "interface_dipole_eV": -2.1, "alignment": "between types I and II, as the two valence edges are nearly level"}, "standard_errors": {}, "definitions": {"valence_offset_eV": "The film's valence edge less the substrate's.", "conduction_offset_eV": "The film's conduction edge less the substrate's.", "work_of_separation_J_per_m2": "The energy to part the interface into two relaxed slabs, with the film still strained.", "shortest_distance_across_A": "The shortest distance between an atom of the substrate and one of the film.", "interface_dipole_eV": "How far joining raises the film's levels against the substrate's, from where a common vacuum level puts them."}, "search": ["the learned potential PET-MAD, with D3's dispersion, relaxed 32 placings, and has a work of separation of 1.79 J/m² for this one", "Ge₂ON₂ ends, before relaxing and in one cell of its face, in GeN, O at 0.4 Å, GeN at 1.4 Å, GeN at 1.9 Å", "BiNbO₄ ends, before relaxing and in one cell of its face, in Bi, O₂ at 1.2 Å, O₂ at 2.2 Å, Nb₂ at 2.9 Å (the cut goes through a plane of Bi₂, and leaves it partly filled, with Bi)"], "other_endings": [], "bonding": "shortest distance across 1.78 Å (O–Ge, the film's atom first); contacts within 1.17 times their covalent radii and 0.7 Å of both atoms' shortest: O–Ge 3.6 per nm² at 1.78 Å, Bi–O 3.6 per nm² at 2.36 Å", "structure": {"cell_A": [[5.109, 0.0, 0.0], [0.0, 5.467, 0.0], [0.0, 0.0, 56.0]], "symbols": "N Ge O N Ge Ge N O Ge N N Ge O N Ge Ge N O Ge N N Ge O N Ge Ge N O Ge N N Ge O N Ge Ge N O Ge N Bi O O O O Nb Nb O O O O Bi Bi O O O O Nb Nb O O O O Bi Bi O O O O Nb Nb O O O O Bi Bi O O O O Nb Nb O O O O Bi", "substrate_atoms": 40, "positions_from_the_learned_potential_A": [[0.73, 2.43, 7.36], [2.36, 2.77, 7.79], [3.08, 4.34, 7.8], [3.35, 1.56, 8.64], [0.05, 1.74, 8.87], [2.57, 5.45, 9.11], [0.78, 0.11, 9.37], [0.38, 2.78, 10.28], [0.02, 4.46, 10.62], [3.33, 4.81, 10.64], [0.78, 4.81, 12.25], [2.57, 5.13, 12.28], [3.02, 1.32, 12.68], [3.33, 4.02, 13.52], [0.02, 4.19, 13.8], [2.57, 2.42, 13.98], [0.78, 2.59, 14.26], [0.46, 5.3, 15.1], [0.02, 1.48, 15.5], [3.33, 1.81, 15.53], [0.78, 1.79, 17.14], [2.57, 2.11, 17.17], [3.02, 3.77, 17.57], [3.33, 1.0, 18.41], [0.02, 1.17, 18.69], [2.57, 4.87, 18.87], [0.78, 5.04, 19.15], [0.46, 2.27, 19.99], [0.02, 3.93, 20.39], [3.34, 4.29, 20.44], [0.8, 4.23, 22.0], [2.57, 4.65, 22.07], [2.82, 0.89, 22.43], [3.34, 3.57, 23.39], [0.03, 3.77, 23.57], [2.61, 1.9, 23.87], [0.86, 2.34, 24.31], [0.58, 5.09, 24.64], [5.07, 1.17, 25.4], [3.31, 1.18, 25.36], [4.27, 1.64, 48.64], [0.94, 2.36, 47.95], [4.85, 5.22, 48.06], [2.77, 4.01, 46.71], [3.34, 1.4, 46.77], [4.25, 4.93, 46.23], [1.67, 2.29, 46.16], [0.22, 3.55, 45.51], [0.75, 0.81, 45.54], [2.5, 2.74, 44.38], [3.52, 0.03, 44.46], [4.19, 1.94, 43.33], [1.88, 4.68, 43.33], [3.45, 3.79, 42.17], [2.61, 1.06, 42.17], [0.45, 2.58, 41.12], [0.51, 5.31, 41.12], [1.76, 1.47, 40.42], [4.31, 4.2, 40.42], [3.04, 2.6, 39.73], [3.03, 5.34, 39.73], [0.05, 3.77, 38.67], [0.91, 1.04, 38.68], [4.43, 1.92, 37.52], [1.63, 4.65, 37.51], [0.9, 2.81, 36.36], [0.06, 0.07, 36.36], [2.99, 4.02, 35.31], [3.07, 1.29, 35.31], [4.31, 5.13, 34.61], [1.76, 2.39, 34.61], [0.48, 3.98, 33.91], [0.48, 1.25, 33.92], [2.61, 2.82, 32.87], [3.46, 0.09, 32.87], [4.19, 1.94, 31.71], [1.88, 4.68, 31.7], [3.48, 3.81, 30.59], [2.56, 1.12, 30.52], [0.25, 2.39, 29.43], [0.55, 5.21, 29.47], [1.74, 1.38, 28.78], [4.42, 4.05, 28.76], [2.79, 2.72, 28.13], [3.01, 5.33, 28.16], [0.1, 3.75, 27.09], [0.89, 0.87, 26.9], [2.1, 4.46, 26.32]], "relaxed_positions_A": [[0.73, 2.43, 7.36], [2.36, 2.77, 7.79], [3.08, 4.34, 7.8], [3.35, 1.56, 8.64], [0.05, 1.74, 8.87], [2.57, 5.45, 9.11], [0.78, 0.11, 9.37], [0.38, 2.78, 10.28], [0.02, 4.46, 10.62], [3.33, 4.81, 10.64], [0.78, 4.81, 12.25], [2.57, 5.13, 12.28], [3.02, 1.32, 12.68], [3.33, 4.02, 13.52], [0.02, 4.19, 13.8], [2.57, 2.42, 13.98], [0.78, 2.59, 14.26], [0.46, 5.3, 15.1], [0.02, 1.48, 15.5], [3.33, 1.81, 15.53], [0.78, 1.79, 17.14], [2.57, 2.11, 17.17], [3.02, 3.77, 17.57], [3.33, 1.0, 18.41], [0.02, 1.17, 18.69], [2.57, 4.87, 18.87], [0.78, 5.04, 19.15], [0.46, 2.27, 19.99], [0.02, 3.93, 20.39], [3.34, 4.3, 20.44], [0.8, 4.23, 22.0], [2.57, 4.65, 22.07], [2.81, 0.89, 22.42], [3.34, 3.58, 23.4], [0.03, 3.77, 23.58], [2.61, 1.9, 23.87], [0.87, 2.35, 24.33], [0.61, 5.11, 24.62], [5.07, 1.17, 25.41], [3.31, 1.16, 25.36], [4.27, 1.64, 48.63], [0.94, 2.36, 47.94], [4.86, 5.22, 48.06], [2.77, 4.01, 46.71], [3.34, 1.41, 46.76], [4.25, 4.94, 46.22], [1.67, 2.29, 46.15], [0.22, 3.55, 45.51], [0.76, 0.81, 45.53], [2.5, 2.74, 44.38], [3.53, 0.04, 44.45], [4.19, 1.95, 43.33], [1.88, 4.68, 43.33], [3.46, 3.79, 42.17], [2.61, 1.06, 42.17], [0.45, 2.58, 41.11], [0.52, 5.32, 41.11], [1.76, 1.47, 40.42], [4.31, 4.2, 40.42], [3.05, 2.61, 39.72], [3.03, 5.34, 39.73], [0.05, 3.78, 38.67], [0.91, 1.04, 38.67], [4.44, 1.92, 37.52], [1.64, 4.65, 37.51], [0.9, 2.81, 36.35], [0.06, 0.07, 36.35], [2.99, 4.02, 35.3], [3.07, 1.29, 35.3], [4.31, 5.13, 34.61], [1.76, 2.4, 34.6], [0.48, 3.98, 33.91], [0.48, 1.25, 33.91], [2.61, 2.83, 32.86], [3.46, 0.09, 32.86], [4.19, 1.95, 31.7], [1.88, 4.68, 31.7], [3.48, 3.81, 30.59], [2.56, 1.12, 30.52], [0.25, 2.37, 29.42], [0.55, 5.2, 29.47], [1.74, 1.36, 28.77], [4.42, 4.03, 28.75], [2.78, 2.72, 28.12], [3.01, 5.32, 28.16], [0.08, 3.75, 27.07], [0.9, 0.87, 26.9], [2.1, 4.45, 26.32]], "largest_force_eV_per_A": 0.014}, "notes_on_the_results": {"warnings": ["The slab of BiNbO₄ carries a field, by which its levels are put 0.12 eV lower at the interface than in its middle. The values are less sure for that.", "BiNbO₄'s bare levels, and so the dipole, are those of its partly filled plane, and may be far from a real surface's. So may the line-up, where the crystals hardly bond.", "The comparison with measurements had no search of the whole zone, and took every spin–orbit shift from r²SCAN, so it doesn't test how the edges of BiNbO₄ are found here."]}, "run_times": ["structure search with the learned potential PET-MAD and D3 (88 atoms): 292 s on 16 vCPUs (AMD EPYC).", "r²SCAN+rVV10 potentials and edges of a bulk crystal in our DFT code, 2 runs (10 to 24 atoms): 5 to 6 s each on 16 vCPUs (AMD EPYC).", "HSE06 band edges of a bulk crystal in our DFT code (10 atoms): 33 s on 16 vCPUs (AMD EPYC).", "HSE06 band edges of a bulk crystal in our DFT code (24 atoms): 8 s on 60 vCPUs (AMD EPYC).", "r²SCAN+rVV10 relaxation of a slab in our DFT code, 3 runs (40 to 88 atoms): 60 to 143 s each on 16 vCPUs (AMD EPYC, Intel Xeon).", "r²SCAN+rVV10 single point of a slab in our DFT code, 3 runs (40 to 88 atoms): 26 to 97 s each on 16 vCPUs (Intel Xeon).", "HSE06 band edges of Ge₂ON₂, at listed points and over the zone, in our DFT code (10 atoms): 13 s on 16 vCPUs (AMD EPYC).", "HSE06 band edges of BiNbO₄, at listed points and over the zone, in our DFT code (24 atoms): 23 s on 16 vCPUs (Intel Xeon).", "HSE06 band edges of BiNbO₄ over the zone, without and with spin–orbit coupling, each started from r²SCAN, in our DFT code (24 atoms): 399 s on 16 vCPUs (Intel Xeon)."]}